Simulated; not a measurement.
{"film": "amorphous In–Ga oxide (In:Ga = 1:1)", "defect": "one F in place of an O", "method": "Plane-wave PAW DFT in our DFT code, at the one k-point (¼, ¼, ¼) and at the film's own fixed lattice. r²SCAN found the structures, with the middle of a smooth cutoff at 330 eV in the searches and then at 540 eV. HSE06, DD-PBE0 and HISS are single points at those structures, at 510 eV. DD-PBE0 has 1/ε∞ = 0.275 of exact exchange, by the film's calculated ε∞, and HISS is a double range-separated hybrid. An even number of electrons was relaxed without spin, and then tested for a lower magnetic state in r²SCAN, but not in the hybrids. \"HSE06, relaxed\" is no single point, but has each structure converged again in HSE06. At each charge DFT relaxed starting structures about the site. Where a first round of those gave a form of the wanted sort, with an even number of electrons, a learned potential proposed more. The lowest form of that sort was taken, which needn't be the lowest in the cell. Where hops were searched, it then settled, step by step, into any lower minimum that it reaches with its charge kept, either over less than 0.2 eV or, if that minimum is no hop away, by a way no higher than its lowest hop. The film wasn't annealed about it. At +1 it's the ion F⁻ at the chosen O's site, or within 2.5 Å of it. At −1, r²SCAN searched for a form that traps two further electrons on metals, of which one lies within 4.2 Å of that site or of the ion. Where there is none, or the level (+1/−1) lies over the conduction edge, it's a shallow donor as far as this search shows, and any such trap is at most metastable. Its starts had the ion at or beside its site, so that form and level are for an ion that has had no time to diffuse away. Parting into a neutral vacancy and a distant ion is often lower, and is estimated apart, where both were calculated. That adds the vacancy's formation energy to that of the added ion that is its cell's lowest in r²SCAN, with no interaction or barrier. Charge 0 wasn't searched, since all three traps of one electron that we tested gave it to the band in a larger cell. A hop moves the defect by over 1.5 Å, or changes which anions are bonded to each other. It keeps its charge all the way, and in r²SCAN has a barrier back of at least 0.15 eV. Ways on which the charge leaves for a band weren't aimed at, and don't count. A move of under 2.5 Å counts only if the ion both loses a metal and gains one. Changing places with an O was hardly searched. A hop may only cross the void that it's in, and leaving that can take several times as much, so the lowest doesn't show how mobile it is. Its hops were aimed at places between the film's atoms. Most leave its own site vacant, though an O may move in. Those by way of a second vacancy, which may be far lower, weren't searched. A hop's barrier is r²SCAN's highest saddle over the start, with no zero-point energy or correction for images. Where it has several, those within 0.1 eV of that one were tested too, and some lower ones, as where its prefactor is large. Its rate adds the waiting time over any of them that lengthens the wait by a quarter or more in some method. An untested one may still be the slowest. A rate is along that one way, and counts no time in any minimum but the start. A hop's end may fall further. A single hop may be undone, so these aren't the activation energies of diffusion. Rates are from harmonic transition-state theory with quantum modes and no thermal expansion, times Skodje and Truhlar's tunnelling factor for a parabolic barrier. A prefactor is one saddle's rate divided by exp(−barrier/kT), so it includes the zero-point energy, which the barrier leaves out. Every method's rate has r²SCAN's prefactor, in which any other mode within 15 cm⁻¹ of zero counts as 15. A hop is a site's lowest of its sort in r²SCAN, even where the defect would sooner ionise. A site has no value where none of that sort was converged, and may have none where its search suggests a lower one, so those that have one needn't be typical. Nor has it one in a method in which the hop is shallow, with a filled level at its start or a counted saddle over the conduction edge or within 0.3 eV of it. Of a site's hops that end with the same sort of bonds among anions, only the lowest counts, and none does where a lower way was left unjoined. Two sites that lead to one form and hop count once. Each quantity is over the sites that have it in all the methods shown, if there are at least four, and a method that lacks over a fifth of its sites isn't shown. Any groups are by the metals about the defect's anion at the start.", "film's_making": "The film is modelled by 8 cubic, periodic and stoichiometric cells of 180 atoms, with no surface and no hydrogen of their own. A learned potential cooled each from a melt, at 10 K/ps from 1,900 to 700 K, at no pressure. r²SCAN relaxed the cells to zero pressure, though a cube keeps a shear stress of about 1 GPa, and aged them: it put a vacancy (neutral, and +2) or a proton at each O, or a hydride beside each metal atom, relaxed, undid that and relaxed again, and kept any form that was over 0.04 eV lower with no O–O or metal–metal bond. A wider search can still find lower ones. A sputtered or ALD film isn't made so, and its structure may differ.", "known_errors": {"hops": "At 14 sites of seven such defects in two compositions, r²SCAN's search was repeated with about twice the starts and paths. Two, of F and Cl in an O's place, found lower starts and hadn't ended. Of the others' 14 lowest barriers, eight stayed within 0.05 eV, and six fell, by 3 to 23%, so a lower hop is often missed. Converged again in cells four times as large, in r²SCAN at the lower cutoff, 13 barriers moved by 0.06 eV (root mean square; 4% of their mean), and one of them by about 20%. Another, which moves 26 atoms, didn't converge there. At the same structures, 94 r²SCAN barriers, none of them O₂'s, differed in VASP by 0.05 eV (root mean square; 4% of their mean), and the oxide ion's by 9%. Against the RPA at the same structures, 131 barriers of F, Cl, N₂ and the oxide ion differed by 8% in r²SCAN, 4% in HSE06, 5% in DD-PBE0 and 14% in HISS (root mean squares, over their mean of 1.3 eV). These defects' prefactors weren't tested, and nor was the harmonic approximation."}, "lab_check": {"hops": "We know of no measured barrier or rate that is surely this defect's, so these values are unchecked."}, "density_g/cm³": 6.02, "sites": "16 in 8 cells, each an O that was chosen at random, apart from its cell's others", "of_which_are_in_a_lower_form_of_their_cell,_to_which_the_defect_led,_and_needn't_be_typical": 1, "sites_at_which_a_hop_was_found,_by_charge": {"+1": 16}, "the barrier of the lowest hop found at charge +1 (F moves to another place), in eV": {"sites": 14, "mean": {"r²SCAN": 1.23, "HSE06": 1.25, "DD-PBE0": 1.26, "HISS": 1.34, "HSE06, relaxed": 1.24}, "standard_deviation": {"r²SCAN": 0.66, "HSE06": 0.71, "DD-PBE0": 0.72, "HISS": 0.82, "HSE06, relaxed": 0.7}, "least": {"r²SCAN": 0.38, "HSE06": 0.41, "DD-PBE0": 0.39, "HISS": 0.29, "HSE06, relaxed": 0.4}, "most": {"r²SCAN": 2.6, "HSE06": 2.71, "DD-PBE0": 2.73, "HISS": 2.89, "HSE06, relaxed": 2.7}, "HSE06's_mean_by_the_metals": {"In2Ga": "0.91 at 3 sites", "InGa": "1.53 at 6 sites"}}, "log10 of the rate per second of the lowest hop found at charge +1 (F moves to another place), at 100 °C": {"sites": 13, "mean": {"r²SCAN": -3.7, "HSE06": -3.9, "DD-PBE0": -4.1, "HISS": -5.1, "HSE06, relaxed": -3.8}, "standard_deviation": {"r²SCAN": 8.9, "HSE06": 9.5, "DD-PBE0": 9.7, "HISS": 11.1, "HSE06, relaxed": 9.4}}, "log10 of the rate per second of the lowest hop found at charge +1 (F moves to another place), at 250 °C": {"sites": 13, "mean": {"r²SCAN": 1.0, "HSE06": 0.9, "DD-PBE0": 0.8, "HISS": 0.0, "HSE06, relaxed": 1.0}, "standard_deviation": {"r²SCAN": 6.3, "HSE06": 6.7, "DD-PBE0": 6.8, "HISS": 7.8, "HSE06, relaxed": 6.7}}, "log10 of the rate per second of the lowest hop found at charge +1 (F moves to another place), at 400 °C": {"sites": 13, "mean": {"r²SCAN": 3.6, "HSE06": 3.5, "DD-PBE0": 3.4, "HISS": 2.9, "HSE06, relaxed": 3.6}, "standard_deviation": {"r²SCAN": 4.8, "HSE06": 5.1, "DD-PBE0": 5.3, "HISS": 6.0, "HSE06, relaxed": 5.1}}}